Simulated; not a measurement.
{"property": "local vibrational modes of a defect", "host": "4H-SiC", "formula": "SiC", "defect": "Al on a site of Si paired with B on a site of Si", "symbol": "Al_Si–B_Si", "charge": "0", "space_group_of_the_host": "P6_3mc", "series": ["Local modes of B on a site of Si paired with another defect, in 4H-SiC", "Local modes of Al_Si–B_Si in 4H-SiC, by charge", "Local modes of Al_Si–B_Si(0) across hosts"], "method": "Every value is calculated by DFT, and not measured, in the plane-wave PAW program VASP 6.6.1, and is in the meta-GGA r²SCAN unless it's under another method's name. The cell has 96 sites, on the lattice of r²SCAN in our DFT code, with one mean-value k-point, a cutoff of 500 eV and the PAW files Al, B_GW, C_GW_new and Si. Each run began with a rough one in PBEsol. The form and spin that it starts from were the lowest at this charge in HSE06, in a search of many sites, shapes and spins in our DFT code, on an earlier build, in which this charge is stable for some Fermi levels. That leaves out states whose carrier spreads into the host's bands. Such a search misses a lower form in about 4% of cases. r²SCAN relaxed that start, and moved the light atom (B#1) by ±0.02 Å along three axes. The other force constants began as the perfect supercell's in r²SCAN, with guessed springs for new bonds. Those that a local mode needs were then calculated, by further moves along it, until at least 95% of it lay along calculated moves. That analysis is by our own code. To compare methods, the screened hybrid HSE06 and the GGAs PBEsol and RPBE were each set to relax the defect in that cell, and to move it there along the highest of those modes, up to three (only the highest of a degenerate set), allowing for a small change in their shape. All keep that one lattice. Each method's own would change its values. There is no dispersion term, spin–orbit coupling, temperature or zero-point expansion of the lattice.", "lab_check": "For modes of heavier atoms, r²SCAN passed a check against 45 measured lines in semiconductors, with none in an oxide. It found no mode for one. Its harmonic values of the rest were 2.0% off on average and 9% at worst, and its changes between defects in one host were 8% off, with the right sign in 269 of the 270 that were over 3%. HSE06 was about 2% off, and PBEsol and RPBE 3 to 4% too low. Over both H and heavier atoms, 45 isotope shifts were 4.6% off. Most of the measured lines were read in abstracts, reviews and tables, and no mode in a gap of the host's bands was among them.", "known_error": "In 95 defects in oxides, nitrides and other crystals with wide gaps, a cell of about twice this size changed local modes by 0.5% on average and 2.6% at most, but for one that relaxed otherwise. A 2×2×2 k-mesh changed those of about 120 defects by 0.2% on average and 3% at most. Harder PAW files at 950 eV changed 115 defects' modes by 0.5% on average and 7% at most. Moving every atom changed three defects' by at most 0.2%. A mode near a band's edge can count as local in one cell and not in another, and one can be missed if it's weakly localised, above all in a gap, or if it lies mostly on a displaced neighbour. Under 1,000 cm⁻¹ HSE06's values, which come from its forces, are now and then rough. ", "definitions": "A local mode here lies outside the perfect crystal's phonon bands (over 1% above their top, or in a gap and 2.5% clear of them), and has at least 30% of its kinetic energy on the light atoms and their neighbours. The defect's other atoms may have modes of their own, which are given apart, and only where they were calculated and lie over 2% above the bands. The point group is that of the atoms within about 3 Å of the defect, to 0.05 Å. Modes that it makes degenerate are given as one, at their mean, since the cell's shape and its k-points can split them, and can lower the point group too. Wavenumbers are harmonic unless they're called anharmonic, and are for each element's commonest isotope. Whether a mode shows in infrared absorption or Raman scattering isn't calculated. A light atom's force constants and own wavenumbers are with every other atom held, along its three principal axes, and aren't lines of a spectrum. Its quartiles are those of the wavenumbers among which its kinetic energy along that axis is shared once all atoms move. Inside the host's bands these are rough, since they rest mostly on the perfect crystal's force constants, and are no sharp lines. A small v is a vacancy.", "notes": ["In the search r²SCAN preferred a somewhat different structure, so in r²SCAN this one may be metastable.", "PBEsol has no values, as by our test it relaxed to another structure, or put the unpaired electrons elsewhere.", "RPBE has no values, as by our test it relaxed to another structure, or put the unpaired electrons elsewhere."], "structure_in_r²SCAN": {"shape": "One Al lies on a 4-fold site of Si, with 4 C at 1.97 to 2.05 Å. One B lies 0.36 Å from a 4-fold site of Si, with 3 C at 1.61 to 1.68 Å. Those two atoms are 3.16 Å apart.", "point_group": "Cs", "atoms_Å": {"B#1": "0.000 0.000 0.000", "C#2": "-0.004 0.191 1.595", "C#3": "1.423 -0.508 -0.694", "C#4": "-1.441 -0.503 -0.697", "Al#5": "-0.011 2.094 2.362", "Si#6": "-1.546 -0.539 2.388", "Si#7": "1.528 -0.546 2.388"}, "largest_force_left_eV/Å": 0.004}, "electrons_in_r²SCAN": {"net_spin_μB": 0, "least_gap_within_one_spin_at_the_k_point_eV": 0.52, "energies_of_other_net_spins_above_it_unrelaxed_eV": {"2 μB": 0.32}}, "top_of_the_host's_phonon_bands_in_r²SCAN": "956 cm⁻¹, from the force constants of a perfect cell of 160 sites. Those lack the long-range field of the longest longitudinal optical waves, which may lie higher, or in a gap. Without that field a gap among the optical bands can also close, and a mode in it then isn't listed.", "local_modes": [{"r²SCAN_wavenumber_cm⁻¹": 711, "degeneracy": 1, "lies": "in the gap between the host's phonon bands, from 627 to 740 cm⁻¹", "motion": "It's mostly a motion of other atoms, with under a tenth of its kinetic energy on B#1.", "shares_of_its_kinetic_energy": {"C#3": 0.37, "C#4": 0.16, "B#1": 0.09, "C#2": 0.06}, "moves_for_a_longest_of_1": {"B#1": "-0.03 0.45 0.24", "C#2": "-0.02 -0.32 0.22", "C#3": "0.27 -0.93 0.27", "C#4": "-0.47 -0.42 0.16", "Al#5": "-0.01 0.03 -0.06", "Si#6": "0.08 0.06 -0.05", "Si#7": "-0.09 0.07 -0.05"}, "changes_of_bonds_with_those_moves": {"B#1–C#2": -0.11, "B#1–C#3": 0.66, "B#1–C#4": 0.67}, "isotopes_in_r²SCAN": [{"change": "¹⁰B in place of ¹¹B at B#1", "wavenumber_cm⁻¹": 714, "shift_cm⁻¹": 3.1}, {"change": "¹³C in place of ¹²C at C#3", "wavenumber_cm⁻¹": 703, "shift_cm⁻¹": -8.1}], "by_method_cm⁻¹": {"r²SCAN": 711, "HSE06": 729}, "methods'_range_as_%_of_their_mean": 2.6}, {"r²SCAN_wavenumber_cm⁻¹": 690, "degeneracy": 1, "lies": "in the gap between the host's phonon bands, from 627 to 740 cm⁻¹", "shares_of_its_kinetic_energy": {"C#4": 0.42, "C#3": 0.18, "B#1": 0.12}, "moves_for_a_longest_of_1": {"B#1": "0.54 0.09 0.11", "C#2": "0.17 -0.09 0.06", "C#3": "0.13 0.65 -0.05", "C#4": "-0.10 -0.98 0.16", "Si#7": "-0.08 0.03 -0.05"}, "changes_of_bonds_with_those_moves": {"B#1–C#3": -0.45, "B#1–C#4": 0.84}, "isotopes_in_r²SCAN": [{"change": "¹⁰B in place of ¹¹B at B#1", "wavenumber_cm⁻¹": 694, "shift_cm⁻¹": 3.7}, {"change": "¹³C in place of ¹²C at C#4", "wavenumber_cm⁻¹": 680, "shift_cm⁻¹": -10.4}], "by_method_cm⁻¹": {"r²SCAN": 690, "HSE06": 687}, "methods'_range_as_%_of_their_mean": 0.5}, {"r²SCAN_wavenumber_cm⁻¹": 671, "degeneracy": 1, "lies": "in the gap between the host's phonon bands, from 627 to 740 cm⁻¹", "motion": "It's mostly a motion of other atoms, with under a tenth of its kinetic energy on B#1.", "shares_of_its_kinetic_energy": {"C#2": 0.53, "Si#6": 0.09, "C#4": 0.07, "Si#7": 0.07, "C#3": 0.05}, "moves_for_a_longest_of_1": {"B#1": "0.01 -0.10 -0.10", "C#2": "0.08 0.99 -0.15", "C#3": "0.06 -0.31 -0.03", "C#4": "-0.16 -0.33 -0.01", "Al#5": "0.00 -0.11 -0.03", "Si#6": "-0.15 -0.20 0.08", "Si#7": "0.12 -0.19 0.08"}, "changes_of_bonds_with_those_moves": {"B#1–C#4": 0.18}, "isotopes_in_r²SCAN": [{"change": "¹³C in place of ¹²C at C#2", "wavenumber_cm⁻¹": 657, "shift_cm⁻¹": -13.7}], "by_method_cm⁻¹": {"r²SCAN": 671, "HSE06": 675}, "methods'_range_as_%_of_their_mean": 0.6}], "light_atoms_in_r²SCAN": [{"atom": "B#1", "neighbours_Å": {"C#2": 1.607, "C#3": 1.663, "C#4": 1.678}, "principal_axes": [{"axis": "0.14 -0.24 -0.96", "force_constant_eV/Å²": 24.0, "own_wavenumber_cm⁻¹": 769, "quartiles_cm⁻¹": [540, 830, 960]}, {"axis": "-0.99 0.01 -0.14", "force_constant_eV/Å²": 19.3, "own_wavenumber_cm⁻¹": 690, "quartiles_cm⁻¹": [530, 690, 820]}, {"axis": "-0.04 -0.97 0.24", "force_constant_eV/Å²": 8.76, "own_wavenumber_cm⁻¹": 465, "quartiles_cm⁻¹": [300, 450, 530]}]}], "bonds_by_method_Å": {"mean from B#1 to C#2 and C#3": {"r²SCAN": 1.635, "HSE06": 1.618}}, "host_crystal": {"primitive_cell_Å": ["3.0779 0.0000 0.0000", "-1.5390 2.6655 0.0000", "0.0000 0.0000 10.0772"], "supercell_matrices": {"96 sites": [[4, 2, 0], [-2, 2, 0], [1, 2, 1]]}}, "run_times": ["r²SCAN relaxation, force constants and local modes, in VASP, in the small cell (96 atoms): 3,386 s on 16 vCPUs (AMD EPYC).", "HSE06 relaxation and displacements, in VASP, in the small cell (96 atoms): 1,745 s on 32 vCPUs (AMD EPYC).", "PBEsol relaxation and displacements, in VASP, in the small cell (96 atoms): 413 s on 16 vCPUs (AMD EPYC).", "RPBE relaxation and displacements, in VASP, in the small cell (96 atoms): 682 s on 16 vCPUs (AMD EPYC).", "r²SCAN single point at another spin, in VASP, in the small cell (96 atoms): 187 s on 16 vCPUs (AMD EPYC)."]}